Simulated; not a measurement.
{"formula": "Ba3Si2P4", "space_group": "C2/c", "property": "Bader charges", "method": {"name": "r²SCAN+rVV10, with Bader's analysis of the density", "program": "our DFT code", "known_error": "In our tests on over 100 crystals, our DFT code's and VASP's mean charges of an element differed by 0.01 e in the median, and by about 0.3 e at most, in perchlorates, where our DFT code's match a calculation with all the electrons."}, "notes": ["Sites are numbered by element in the order of the structure's list, and are given only where an element's atoms differ by 0.05 e or more.", "A Bader charge is not an oxidation state: in a salt it's usually smaller, and in an alloy it also counts how the atoms share the space.", "Our own script averages the atoms' charges, and gives any maximum of the density on a bond between two like atoms of a non-metal or metalloid to those atoms."], "caution": "The crystal's structure or ground state is in some doubt; see the notes after the results.", "values": {"mean_charges_e": {"Ba": 1.37, "Si": 1.42, "P": -1.74}, "charges_of_unlike_sites_e": {"P1": -1.78, "P2": -1.7}, "mean_basin_volumes_Å3": {"Ba": 28.5, "Si": 12.6, "P": 35.7}}, "structure": {"cell": {"a": 9.399, "b": 16.993, "c": 7.53, "beta": 122.49}, "sites": [["Ba", "4e", 0, 0.0559, 0.25], ["Ba", "4e", 0, 0.5641, 0.25], ["Ba", "4e", 0, 0.8068, 0.25], ["Si", "8f", 0.1507, 0.3173, 0.3456], ["P", "8f", 0.2392, 0.4239, 0.256], ["P", "8f", 0.2452, 0.1982, 0.2998]], "relaxed_in": "r²SCAN+rVV10", "starting_structure": "a guess, made by putting other elements into another crystal's structure, and relaxing or resizing it with learned potentials"}, "ground_state": {"method": "r²SCAN+rVV10", "program": "our DFT code", "energy_above_hull_meV_per_atom": 5, "magnetic_order": "none"}, "notes_on_the_results": {"notes": ["The remaining notes are on the crystal's structure and ground state.", "At its size, the gap in r²SCAN+rVV10 is typically 20 to 40% too narrow, by our tests, and can be under half the real one."]}, "run_times": {"this_property": ["Our DFT code, r²SCAN+rVV10 single point with Bader charges (18 atoms, 80 k-points): 19 s on 16 vCPUs (AMD EPYC)."]}}